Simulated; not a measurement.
{"formula": "OsOCl3", "space_group": "P4_2/mnm", "property": "effective masses", "method": {"name": "r²SCAN+rVV10 without spin–orbit coupling or phonons, as the bare bands' conductivity masses, averaged over each edge's carriers at 300 K", "program": "The DFT code and BoltzTraP2 26.3.1"}, "notes": ["A carrier's mass is the harmonic mean over directions.", "The distance to the next band is the least at one k-point, among the states within 0.1 eV of the edge.", "Spin–orbit coupling on its heavy atoms can change the masses markedly.", "The moments are held in their order, which a real crystal may have lost at 300 K. Another order, even of nearly the same energy, can halve or double a heavy mass.", "Values are capped at 50 mₑ. A heavier mass is only rough, and the interpolation's noise can make it far too light.", "The remaining notes are on the crystal's structure and ground state.", "Without a U, the gap in r²SCAN+rVV10 of a compound with moments on an open d shell can be several times too narrow.", "The magnetic orders were compared without spin–orbit coupling, which is strong on Os, and can change which is lowest.", "r²SCAN+rVV10 can choose the wrong magnetic order, or give one to a crystal that really has none."], "caution": "Some of these results are doubtful; see the notes after them.", "values": {"electron_mass_mₑ": 14, "electron_masses_by_direction_mₑ": {"in the ab plane": 10, "along c": "over 50"}, "electron_density_of_states_mass_mₑ": 9.1, "effective_density_of_conduction_states_at_300_K_per_cm3": 6.9e+20, "distance_to_the_next_conduction_band_of_its_spin_eV": 0.0, "hole_mass_mₑ": 1.2, "hole_masses_by_direction_mₑ": {"in the ab plane": 33, "along c": 0.41}, "hole_density_of_states_mass_mₑ": 6.1, "effective_density_of_valence_states_at_300_K_per_cm3": 3.8e+20, "distance_to_the_next_valence_band_of_its_spin_eV": 0.0}, "structure": {"cell": {"a": 10.562, "c": 3.703}, "sites": [["Os", "4f", 0.1225, 0.1225, 0], ["O", "4g", 0.3812, 0.6188, 0], ["Cl", "4g", 0.1084, 0.8916, 0], ["Cl", "8i", 0.1099, 0.3355, 0]], "relaxed_in": "r²SCAN+rVV10", "starting_structure": "a guess, made by putting other elements into another crystal's structure, and relaxing or resizing it with learned potentials"}, "ground_state": {"method": "r²SCAN+rVV10", "program": "dft", "energy_above_hull_meV_per_atom": 0, "magnetic_order": "antiferromagnetic"}, "notes_on_the_results": {"notes": ["Electrons: 10.1 mₑ in the ab plane and 94 along c, with a harmonic mean of 14.4. Their density-of-states mass, with all bands and valleys, is 9.14 mₑ. At the edge's own wavevector, the next band of its spin lies 0.17 eV higher. Among the states within 0.1 eV of the edge, that vertical distance falls to zero.", "Two bands of one spin meet at the valence top, to within 5 meV.", "HSE06 puts a band edge in another valley, so the masses may differ from these.", "The gap of these bands, 0.31 eV, is well under HSE06's, 1.35, so their edges may be other states than the real ones, or have other shapes.", "The magnetic cell is twice as large as the crystal's primitive cell. That folds the bands, so the next band can be the same one, brought from another wavevector.", "The remaining notes are on the crystal's structure and ground state.", "In its magnetic order, a distortion shifts atoms by up to 0.03 Å, which is averaged out in the structure that is given.", "The ground state's band edges weren't searched for again with spin–orbit coupling, so its gap with that may be too wide."], "on_the_method": {"known_error": "We have no test on magnets or on bands as narrow as its electrons', whose masses depend strongly on the functional, and whose real carriers often hop as small polarons."}}, "run_times": {"this_property": ["r²SCAN+rVV10 single point with band energies, 9 runs (40 atoms, 54 k-points, spin-polarised): from 23 s (bands at 1 k-point) to 11 min (bands at 246 k-points) on 16 vCPUs, summing to 52 min.", "BoltzTraP2, band interpolation and Boltzmann transport (40 atoms, 24 bands, 448 irreducible k-points): 9 s on 4 vCPUs (AMD EPYC).", "Together these used 14 vCPU-hours."]}}